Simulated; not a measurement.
{"series": "N replaced by 3 F (1 for each (1×1) cell), on bare (10-10) faces of the class: nitride", "what_changes": "the material, and with it the slab's cell and thickness", "about": "These values are gathered from the members' own records, and the series may have further members that aren't given here. A pair of members is compared in the methods that have both. The methods disagree on it if two put it in opposite orders, each by more than any stated margin, and it's otherwise too close to tell if one is within that margin. Signs are counted likewise. A percentage is null where the mean size is within the margin. Agreement between methods doesn't show that they're right.", "quantities": [{"quantity": "the mean energy of N(surface) + 3 HF(g) → 3 F(surface) + NH₃(g), in eV", "methods_and_checks": ["r²SCAN+rVV10, on the lowest structures that a search on learned potentials and DFT's relaxations found. A mean or a change counts from the starting surface. RPBE, rev-vdW-DF2 and HSE06 are single points on the r²SCAN+rVV10 structures and lattice, and of those only rev-vdW-DF2 has dispersion. The cell keeps the untreated lattice, so a modified layer can be strained. Energies have no zero-point, thermal or spin–orbit terms, and none is a barrier. These values haven't been checked against measurements."], "members": [{"member": "bare AlN(10-10), at 6.5 per nm²", "note": "Back bonds broken in the cell, besides those of the atoms that were exchanged: 2. Added atoms that lie beneath a neighbour: 0. Atoms other than H, N, O, S and halogens that lie over 1.2 Å from the starting places that they best match: 4 Al (up to 3.7 Å; 3 lifted by over 1.5 Å, and at most 2.1). New bonds among the surface's own atoms: 3 Al–N.", "r²SCAN+rVV10": -5.27, "RPBE": -4.29, "rev-vdW-DF2": -4.76, "HSE06": -4.75}, {"member": "bare GaN(10-10), at 6.1 per nm²", "note": "Back bonds broken in the cell, besides those of the atoms that were exchanged: 1. Added atoms that lie beneath a neighbour: 2. Atoms other than H, N, O, S and halogens that lie over 1.2 Å from the starting places that they best match: 2 Ga (up to 5.3 Å; 2 lifted by over 1.5 Å, and at most 2.8). New bonds among the surface's own atoms: 2 Ga–N.", "r²SCAN+rVV10": -3.37, "RPBE": -2.4, "rev-vdW-DF2": -2.82, "HSE06": -2.83}], "agreement": {"margin": 0.03, "all methods": {"on_each_member's_sign": {"agree": 2, "disagree": 0}, "on_each_pair's_order": {"agree": 1, "disagree": 0}}, "RPBE against r²SCAN+rVV10": {"on_each_member's_sign": {"agree": 2, "disagree": 0}, "on_each_pair's_order": {"agree": 1, "disagree": 0}, "mean_difference": 0.975, "mean_absolute_difference_as_percent_of_the_mean_size": 22.6, "mean_absolute_difference_in_changes_between_members_as_percent_of_their_mean_size": 0.5}, "rev-vdW-DF2 against r²SCAN+rVV10": {"on_each_member's_sign": {"agree": 2, "disagree": 0}, "on_each_pair's_order": {"agree": 1, "disagree": 0}, "mean_difference": 0.53, "mean_absolute_difference_as_percent_of_the_mean_size": 12.3, "mean_absolute_difference_in_changes_between_members_as_percent_of_their_mean_size": 2.1}, "HSE06 against r²SCAN+rVV10": {"on_each_member's_sign": {"agree": 2, "disagree": 0}, "on_each_pair's_order": {"agree": 1, "disagree": 0}, "mean_difference": 0.53, "mean_absolute_difference_as_percent_of_the_mean_size": 12.3, "mean_absolute_difference_in_changes_between_members_as_percent_of_their_mean_size": 1.1}}}, {"quantity": "the rise of the vacuum level over the slab's inside, in eV", "methods_and_checks": ["r²SCAN+rVV10, on the lowest structures that a search on learned potentials and DFT's relaxations found. A mean or a change counts from the starting surface. RPBE, rev-vdW-DF2 and HSE06 are single points on the r²SCAN+rVV10 structures and lattice, and of those only rev-vdW-DF2 has dispersion. The cell keeps the untreated lattice, so a modified layer can be strained. Energies have no zero-point, thermal or spin–orbit terms, and none is a barrier. These values haven't been checked against measurements. A rebuilt layer's shift of levels depends on the structure that its search ended in, which all the methods share. In 76 such layers a second search moved it by a mean 22% (0.24 eV) in r²SCAN+rVV10, and by up to 2 eV, with a change of sign. It moved 78 plain overlayers' shifts by a mean 4%, and seven of those by 0.05 to 0.5 eV."], "members": [{"member": "bare AlN(10-10), at 6.5 per nm²", "r²SCAN+rVV10": 1.96, "RPBE": 1.94, "rev-vdW-DF2": 1.85, "HSE06": 2.17}, {"member": "bare GaN(10-10), at 6.1 per nm²", "r²SCAN+rVV10": 2.72, "RPBE": 2.69, "rev-vdW-DF2": 2.61, "HSE06": 2.98}], "agreement": {"margin": 0.03, "all methods": {"on_each_member's_sign": {"agree": 2, "disagree": 0}, "on_each_pair's_order": {"agree": 1, "disagree": 0}}, "RPBE against r²SCAN+rVV10": {"on_each_member's_sign": {"agree": 2, "disagree": 0}, "on_each_pair's_order": {"agree": 1, "disagree": 0}, "mean_difference": -0.025, "mean_absolute_difference_as_percent_of_the_mean_size": 1.1, "mean_absolute_difference_in_changes_between_members_as_percent_of_their_mean_size": 1.3}, "rev-vdW-DF2 against r²SCAN+rVV10": {"on_each_member's_sign": {"agree": 2, "disagree": 0}, "on_each_pair's_order": {"agree": 1, "disagree": 0}, "mean_difference": -0.11, "mean_absolute_difference_as_percent_of_the_mean_size": 4.7, "mean_absolute_difference_in_changes_between_members_as_percent_of_their_mean_size": 0.0}, "HSE06 against r²SCAN+rVV10": {"on_each_member's_sign": {"agree": 2, "disagree": 0}, "on_each_pair's_order": {"agree": 1, "disagree": 0}, "mean_difference": 0.235, "mean_absolute_difference_as_percent_of_the_mean_size": 10.0, "mean_absolute_difference_in_changes_between_members_as_percent_of_their_mean_size": 6.6}}}]}